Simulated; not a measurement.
{"material": "Fm-3m Ag(100) on P-3m1 ThCu₂P₂(0001)", "family": "metals on semiconductors and insulators", "design": {"substrate": "ThCu2P2", "film": "Ag", "fit": 1}, "method": "One abrupt interface between two stoichiometric slabs in vacuum, at 0 K, with the film strained to the substrate. Indices are on the axes of each space group's standard setting. Each crystal was relaxed beforehand in r²SCAN+rVV10 in VASP. The learned potential PET-MAD ranked its faces and endings, and with D3 chose the arrangement, and but for magnetic metals and some other magnets set the film's thinning and inner displacements and each slab's far face, which DFT holds as they are. r²SCAN+rVV10 in our DFT code (PAW, 480 eV, dipole correction) relaxed up to 6 Å on each side of the interface, and the same atoms of each slab alone, for up to three pairs of endings. The values are those of the pair with the highest work of separation less the cost of its two cuts, which is the potential's less what the bare slabs gain in DFT. Band edges are those of the unstrained bulk crystals in HSE06, plus any spin–orbit shift from r²SCAN in VASP, lined up by the atoms' potentials in each slab's middle, and followed to the interface along any field there.", "check_against_measurements": {"summary": "The barriers were compared with published measurements on 249 pairs, whatever face was measured and with a pair's two barriers related by its measured gap, and were 0.45 eV off for electrons and 0.53 for holes (root mean square), with the largest misses on wide gaps. Their differences between two substrates under one metal beat predicting none, though for electrons only narrowly without the gaps of over 5 eV, but those between two metals on one substrate didn't: they were 0.44 eV off against 0.38, though 70% of those measured at 0.2 eV or more had the right sign. The works were compared with those of 62 pairs, mostly from liquid drops on ceramics or glass and then raised by 28% (the median by which the solid metals' calculated surface energies exceed their liquids' measured surface tensions), and were 0.76 J/m² too high on average, most of all on nitrides, SiC and diamond, and their differences were worse than predicting none (1.04 against 0.54 J/m²). The dipole is unchecked. Where two metals' barriers were calculated to differ by 0.65 eV or more, the measured difference was typically a third of that, so a ranking of metals is the calculation's, and may not hold in real contacts. The 25 electron barriers that were calculated at 0.6 eV or less, with 1.5 eV or more for holes, were 0.5 eV too low on average. About a fifth of the library was added after this comparison: most of its magnets, ordered alloys and semimetals, every crystal of over 24 atoms, and those with Pr, Nd or a noble gas. Eleven electron barriers with those metals, seven of them Cr's, were then 0.77 eV off, or 0.43 without Cr on BN, which was 2.2 eV too low. Three more were stopped unfinished.", "properties": {"electron barrier": {"bar": "missed, with an error in a change of substrate of 0.63 eV, against a bar of 0.40 and 1.31 for predicting no change", "least_change_taken_as_resolved": "0.65 eV"}, "hole barrier": {"bar": "missed, with an error in a change of substrate of 0.80 eV, against a bar of 0.40 and 1.71 for predicting no change", "least_change_taken_as_resolved": "0.8 eV"}}, "failed": {"a barrier's change between two metals on one substrate": "an error of 0.44 eV, against a bar of 0.40 and 0.38 for predicting no change", "work of separation": "an error in a change of 1.04 J/m², against a bar of 0.45 and 0.54 for predicting no change"}}, "known_limit": "Against measurements of liquid metals on crystals with a gap, this method's works of separation did worse than predicting no change. They are those of ideal, clean faces, and can be many times the measured ones, above all on diamond, SiC and nitrides.", "warnings": ["Nothing tests how far the two crystals would react in time, or whether this interface could be grown. Other faces, endings or oxygen contents can give very different values."], "caution": "Some of these results are doubtful; see the notes after them.", "substrate": {"formula": "ThCu2P2", "space_group": "P-3m1", "lattice_lengths_A": [3.998, 3.998, 6.475], "face": "(0001)", "cells_in_the_ending": 1, "outer_planes_before_relaxing": "Cu, P at 0.6 Å, Th at 2.4 Å", "on_the_relaxed_bare_face": "each element's outermost atom lies at a depth of 0.0 Å for Cu, 0.3 Å for P and 2.1 Å for Th", "hse06_gap_eV": 0.35, "r2scan_rvv10_gap_without_spin_orbit_coupling_eV": 0.2, "spin_orbit_coupling_included": true, "bare_ionisation_energy_eV": 4.83, "bare_electron_affinity_eV": 4.49}, "film": {"formula": "Ag", "space_group": "Fm-3m", "lattice_lengths_A": [4.083, 4.083, 4.083], "face": "(100)", "cells_in_the_ending": 1, "outer_planes_before_relaxing": "Ag, Ag at 2.0 Å", "note": "The lattice lengths are the unstrained crystal's, and the bare levels the strained film's.", "bare_work_function_eV": 4.29}, "fit": "5 cells of Ag(100) on 3 of ThCu₂P₂(0001), with [001] along [11-20], in 41.5 Å² and 90 atoms; the film is strained by +1.8% and −2.1% in the plane and +0.3% along its normal", "values": {"electron_barrier_eV": -0.05, "hole_barrier_eV": 0.4, "work_of_separation_J_per_m2": 1.5, "shortest_distance_across_A": 2.53, "interface_dipole_eV": -0.14}, "standard_errors": {"electron_barrier_eV": 0.05, "hole_barrier_eV": 0.05, "interface_dipole_eV": 0.05}, "definitions": {"electron_barrier_eV": "The substrate's conduction edge less the Fermi level.", "hole_barrier_eV": "The Fermi level less the substrate's valence edge.", "work_of_separation_J_per_m2": "The energy to part the interface into two relaxed slabs, with the film still strained.", "shortest_distance_across_A": "The shortest distance between an atom of the substrate and one of the film.", "interface_dipole_eV": "How far joining raises the film's levels against the substrate's, from where a common vacuum level puts them.", "standard_errors": "Rough allowances for tied endings, a field in a slab, charge in r²SCAN's bands or a semimetal's gap on the k-mesh. They aren't statistical, and leave out the method's own error."}, "search": ["the learned potential PET-MAD, with D3's dispersion, relaxed 32 placings, and has a work of separation of 1.73 J/m² for this one", "ThCu₂P₂ ends, before relaxing and in one cell of its face, in Cu, P at 0.6 Å, Th at 2.4 Å"], "other_endings": [], "bonding": "shortest distance across 2.53 Å (Ag–P, the film's atom first); contacts within 1.17 times their covalent radii and 0.7 Å of both atoms' shortest: Ag–P 7.2 per nm² at 2.53–2.83 Å, Ag–Cu 16.9 per nm² at 2.54–2.96 Å", "structure": {"cell_A": [[3.998, 0.0, 0.0], [-1.999, 10.387, 0.0], [0.0, 0.0, 50.4]], "symbols": "Cu P Th P Cu Cu P Th P Cu Cu P Th P Cu Cu P Th P Cu Cu P Th P Cu Cu P Th P Cu Cu P Th P Cu Cu P Th P Cu Cu P Th P Cu Cu P Th P Cu Cu P Th P Cu Cu P Th P Cu Ag Ag Ag Ag Ag Ag Ag Ag Ag Ag Ag Ag Ag Ag Ag Ag Ag Ag Ag Ag Ag Ag Ag Ag Ag Ag Ag Ag Ag Ag", "substrate_atoms": 60, "positions_from_the_learned_potential_A": [[2.0, 1.15, 7.22], [-0.0, 2.31, 7.44], [1.99, 10.39, 9.23], [2.0, 1.15, 10.96], [0.0, 2.31, 11.6], [2.0, 1.15, 13.36], [0.0, 2.31, 13.97], [0.0, 0.0, 15.71], [2.0, 1.15, 17.46], [0.0, 2.31, 18.07], [2.0, 1.15, 19.83], [0.0, 2.31, 20.45], [0.0, 0.0, 22.19], [2.0, 1.15, 23.93], [0.0, 2.31, 24.55], [1.98, 1.13, 26.35], [-0.02, 2.28, 26.94], [1.98, 10.38, 28.71], [1.98, 1.16, 30.55], [-0.02, 2.34, 30.89], [-0.0, 4.61, 7.22], [1.99, 5.77, 7.44], [1.99, 3.46, 9.23], [-0.0, 4.62, 10.96], [2.0, 5.77, 11.6], [0.0, 4.62, 13.36], [2.0, 5.77, 13.97], [2.0, 3.46, 15.71], [0.0, 4.62, 17.46], [2.0, 5.77, 18.07], [0.0, 4.62, 19.83], [2.0, 5.77, 20.45], [2.0, 3.46, 22.19], [0.0, 4.62, 23.93], [2.0, 5.77, 24.55], [-0.03, 4.6, 26.34], [1.97, 5.75, 26.96], [1.98, 3.42, 28.66], [-0.02, 4.59, 30.4], [1.98, 5.68, 30.85], [2.0, 8.08, 7.22], [-0.0, 9.23, 7.44], [-0.0, 6.92, 9.23], [2.0, 8.08, 10.96], [0.0, 9.23, 11.6], [2.0, 8.08, 13.36], [0.0, 9.23, 13.97], [0.0, 6.92, 15.71], [2.0, 8.08, 17.46], [0.0, 9.23, 18.07], [2.0, 8.08, 19.83], [0.0, 9.23, 20.45], [0.0, 6.92, 22.19], [2.0, 8.08, 23.93], [0.0, 9.23, 24.55], [1.98, 8.07, 26.36], [-0.02, 9.22, 26.97], [-0.02, 6.91, 28.68], [1.98, 8.04, 30.54], [-0.02, 9.23, 30.69], [-0.05, 2.84, 43.18], [1.95, 2.84, 41.16], [-0.05, 2.84, 39.11], [1.95, 2.87, 37.03], [-0.05, 2.86, 34.89], [1.96, 2.81, 32.79], [-0.05, 7.0, 43.18], [1.95, 7.0, 41.16], [-0.05, 7.0, 39.11], [1.95, 6.97, 37.08], [-0.05, 6.94, 35.06], [1.95, 7.11, 33.02], [1.94, 4.92, 43.18], [-0.05, 4.92, 41.16], [1.95, 4.92, 39.11], [-0.05, 4.89, 37.04], [1.95, 4.9, 34.92], [-0.05, 4.97, 32.89], [1.94, 0.77, 43.18], [-0.05, 0.76, 41.16], [1.95, 0.77, 39.11], [-0.05, 0.81, 37.07], [1.94, 0.83, 35.03], [-0.06, 0.66, 32.95], [1.94, 9.07, 43.18], [-0.05, 9.07, 41.16], [1.95, 9.08, 39.11], [-0.05, 9.08, 37.1], [1.94, 9.09, 35.14], [-0.06, 9.07, 33.23]], "relaxed_positions_A": [[2.0, 1.15, 7.22], [-0.0, 2.31, 7.44], [1.99, 10.39, 9.23], [2.0, 1.15, 10.96], [0.0, 2.31, 11.6], [2.0, 1.15, 13.36], [0.0, 2.31, 13.97], [0.0, 0.0, 15.71], [2.0, 1.15, 17.46], [0.0, 2.31, 18.07], [2.0, 1.15, 19.83], [0.0, 2.31, 20.45], [0.0, 0.0, 22.19], [2.0, 1.15, 23.93], [0.0, 2.31, 24.55], [1.98, 1.14, 26.31], [-0.01, 2.28, 26.91], [1.98, 10.38, 28.68], [1.98, 1.17, 30.52], [-0.02, 2.34, 30.91], [-0.0, 4.61, 7.22], [1.99, 5.77, 7.44], [1.99, 3.46, 9.23], [-0.0, 4.62, 10.96], [2.0, 5.77, 11.6], [0.0, 4.62, 13.36], [2.0, 5.77, 13.97], [2.0, 3.46, 15.71], [0.0, 4.62, 17.46], [2.0, 5.77, 18.07], [0.0, 4.62, 19.83], [2.0, 5.77, 20.45], [2.0, 3.46, 22.19], [0.0, 4.62, 23.93], [2.0, 5.77, 24.55], [-0.02, 4.6, 26.31], [1.99, 5.76, 26.91], [1.98, 3.43, 28.64], [-0.02, 4.59, 30.4], [1.98, 5.68, 30.87], [2.0, 8.08, 7.22], [-0.0, 9.23, 7.44], [-0.0, 6.92, 9.23], [2.0, 8.08, 10.96], [0.0, 9.23, 11.6], [2.0, 8.08, 13.36], [0.0, 9.23, 13.97], [0.0, 6.92, 15.71], [2.0, 8.08, 17.46], [0.0, 9.23, 18.07], [2.0, 8.08, 19.83], [0.0, 9.23, 20.45], [0.0, 6.92, 22.19], [2.0, 8.08, 23.93], [0.0, 9.23, 24.55], [1.98, 8.08, 26.32], [-0.01, 9.23, 26.92], [-0.01, 6.9, 28.66], [1.99, 8.04, 30.5], [-0.01, 9.24, 30.75], [-0.06, 2.86, 43.21], [1.94, 2.86, 41.19], [-0.05, 2.86, 39.14], [1.95, 2.9, 37.04], [-0.05, 2.86, 34.92], [1.96, 2.83, 32.81], [-0.06, 7.01, 43.21], [1.94, 7.01, 41.19], [-0.05, 7.01, 39.14], [1.95, 6.97, 37.1], [-0.05, 6.95, 35.09], [1.95, 7.13, 33.03], [1.94, 4.94, 43.21], [-0.05, 4.93, 41.19], [1.95, 4.94, 39.14], [-0.05, 4.89, 37.05], [1.95, 4.93, 34.94], [-0.05, 4.97, 32.9], [1.94, 0.78, 43.21], [-0.05, 0.78, 41.19], [1.95, 0.78, 39.14], [-0.05, 0.84, 37.09], [1.95, 0.84, 35.07], [-0.06, 0.68, 32.98], [1.94, 9.09, 43.21], [-0.05, 9.09, 41.19], [1.95, 9.09, 39.14], [-0.05, 9.09, 37.12], [1.94, 9.11, 35.18], [-0.06, 9.09, 33.28]], "largest_force_eV_per_A": 0.015}, "notes_on_the_results": {"warnings": ["A negative barrier's size isn't reliable, since the edges were corrected after the charge had settled, and the k-mesh misses the band's extremum. It means that there is little or no barrier, and that the other is about the gap."]}, "run_times": ["structure search with the learned potential PET-MAD and D3 (90 atoms): 60 s on 16 vCPUs (AMD EPYC).", "r²SCAN+rVV10 potentials and edges of a bulk crystal in our DFT code (5 atoms): 8 s on 16 vCPUs (AMD EPYC).", "HSE06 band edges of a bulk crystal in our DFT code (5 atoms): 13 s on 16 vCPUs (Intel Xeon).", "r²SCAN+rVV10 relaxation of a slab in our DFT code, 3 runs (30 to 90 atoms): 42 to 219 s each on 16 vCPUs (Intel Xeon).", "r²SCAN+rVV10 single point of a slab in our DFT code, 3 runs (30 to 90 atoms): 62 to 463 s each on 16 vCPUs (Intel Xeon)."]}